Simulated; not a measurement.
{"series": "added HF, on β-Si₃N₄(10-10) with 4.5 NH₂ and 4.5 NH per nm²", "what_changes": "the coverage", "about": "These values are gathered from the members' own records, and the series may have further members that aren't given here. A pair of members is compared in the methods that have both. The methods disagree on it if two put it in opposite orders, each by more than any stated margin, and it's otherwise too close to tell if one is within that margin. Signs are counted likewise. A percentage is null where the mean size is within the margin. Agreement between methods doesn't show that they're right.", "quantities": [{"quantity": "the mean energy of HF(g) → HF(surface, split or whole), in eV", "methods_and_checks": ["r²SCAN+rVV10, on the lowest structures that a search on learned potentials and DFT's relaxations found. A mean or a change counts from the starting surface. RPBE, rev-vdW-DF2 and HSE06 are single points on the r²SCAN+rVV10 structures and lattice, and of those only rev-vdW-DF2 has dispersion. The cell keeps the untreated lattice, so a modified layer can be strained. Energies have no zero-point, thermal or spin–orbit terms, and none is a barrier. These values haven't been checked against measurements."], "members": [{"member": "0.8 per nm², or 1/6 for each (1×1) cell of the unreconstructed face", "note": "The added atoms lie on the surface, and break none of its back bonds. Still whole: 0 of the 1 HF. Formed, and still on the surface: 1 NH₃.", "r²SCAN+rVV10": -1.59, "RPBE": -1.31, "rev-vdW-DF2": -1.5, "HSE06": -1.4}, {"member": "1.5 per nm², or 1/3 for each (1×1) cell of the unreconstructed face", "note": "The added atoms lie on the surface, and break none of its back bonds. Still whole: 0 of the 2 HF. Formed, and still on the surface: 2 NH₃.", "r²SCAN+rVV10": -1.63, "RPBE": -1.33, "rev-vdW-DF2": -1.53, "HSE06": -1.43}, {"member": "3.0 per nm², or 2/3 for each (1×1) cell of the unreconstructed face", "note": "The added atoms lie on the surface, and break none of its back bonds. Still whole: 0 of the 4 HF. Formed, and still on the surface: 4 NH₃.", "r²SCAN+rVV10": -1.58, "RPBE": -1.26, "rev-vdW-DF2": -1.47, "HSE06": -1.37}, {"member": "4.5 per nm², or 1 for each (1×1) cell of the unreconstructed face", "note": "The added atoms lie on the surface, and break none of its back bonds. Still whole: 0 of the 6 HF. Formed, and still on the surface: 6 NH₃.", "r²SCAN+rVV10": -1.54, "RPBE": -1.23, "rev-vdW-DF2": -1.43, "HSE06": -1.34}, {"member": "6.0 per nm², or 4/3 for each (1×1) cell of the unreconstructed face", "note": "The added atoms lie on the surface, and break none of its back bonds. Still whole: 0 of the 8 HF. Formed, and still on the surface: 4 NH₃ and 2 NH₄⁺.", "r²SCAN+rVV10": -1.43, "RPBE": -1.14, "rev-vdW-DF2": -1.34, "HSE06": -1.25}], "agreement": {"margin": 0.03, "all methods": {"on_each_member's_sign": {"agree": 5, "disagree": 0}, "on_each_pair's_order": {"agree": 7, "disagree": 0, "too_close_to_tell": 3}}, "RPBE against r²SCAN+rVV10": {"on_each_member's_sign": {"agree": 5, "disagree": 0}, "on_each_pair's_order": {"agree": 7, "disagree": 0, "too_close_to_tell": 3}, "mean_difference": 0.3, "mean_absolute_difference_as_percent_of_the_mean_size": 19.3, "mean_absolute_difference_in_changes_between_members_as_percent_of_their_mean_size": 22.2}, "rev-vdW-DF2 against r²SCAN+rVV10": {"on_each_member's_sign": {"agree": 5, "disagree": 0}, "on_each_pair's_order": {"agree": 8, "disagree": 0, "too_close_to_tell": 2}, "mean_difference": 0.1, "mean_absolute_difference_as_percent_of_the_mean_size": 6.4, "mean_absolute_difference_in_changes_between_members_as_percent_of_their_mean_size": 13.3}, "HSE06 against r²SCAN+rVV10": {"on_each_member's_sign": {"agree": 5, "disagree": 0}, "on_each_pair's_order": {"agree": 7, "disagree": 0, "too_close_to_tell": 3}, "mean_difference": 0.196, "mean_absolute_difference_as_percent_of_the_mean_size": 12.6, "mean_absolute_difference_in_changes_between_members_as_percent_of_their_mean_size": 15.6}}}, {"quantity": "the rise of the vacuum level over the slab's inside, in eV", "methods_and_checks": ["r²SCAN+rVV10, on the lowest structures that a search on learned potentials and DFT's relaxations found. A mean or a change counts from the starting surface. RPBE, rev-vdW-DF2 and HSE06 are single points on the r²SCAN+rVV10 structures and lattice, and of those only rev-vdW-DF2 has dispersion. The cell keeps the untreated lattice, so a modified layer can be strained. Energies have no zero-point, thermal or spin–orbit terms, and none is a barrier. These values haven't been checked against measurements."], "members": [{"member": "0.8 per nm², or 1/6 for each (1×1) cell of the unreconstructed face", "r²SCAN+rVV10": -0.12, "RPBE": -0.11, "rev-vdW-DF2": -0.12, "HSE06": -0.11}, {"member": "1.5 per nm², or 1/3 for each (1×1) cell of the unreconstructed face", "r²SCAN+rVV10": 0.15, "RPBE": 0.15, "rev-vdW-DF2": 0.14, "HSE06": 0.18}, {"member": "3.0 per nm², or 2/3 for each (1×1) cell of the unreconstructed face", "r²SCAN+rVV10": 0.27, "RPBE": 0.26, "rev-vdW-DF2": 0.24, "HSE06": 0.31}, {"member": "4.5 per nm², or 1 for each (1×1) cell of the unreconstructed face", "r²SCAN+rVV10": 0.28, "RPBE": 0.27, "rev-vdW-DF2": 0.24, "HSE06": 0.34}, {"member": "6.0 per nm², or 4/3 for each (1×1) cell of the unreconstructed face", "r²SCAN+rVV10": -0.05, "RPBE": -0.05, "rev-vdW-DF2": -0.07, "HSE06": 0.01}], "agreement": {"margin": 0.03, "all methods": {"on_each_member's_sign": {"agree": 4, "disagree": 0, "too_close_to_tell": 1}, "on_each_pair's_order": {"agree": 9, "disagree": 0, "too_close_to_tell": 1}}, "RPBE against r²SCAN+rVV10": {"on_each_member's_sign": {"agree": 5, "disagree": 0}, "on_each_pair's_order": {"agree": 9, "disagree": 0, "too_close_to_tell": 1}, "mean_difference": -0.002, "mean_absolute_difference_as_percent_of_the_mean_size": 3.4, "mean_absolute_difference_in_changes_between_members_as_percent_of_their_mean_size": 4.5}, "rev-vdW-DF2 against r²SCAN+rVV10": {"on_each_member's_sign": {"agree": 5, "disagree": 0}, "on_each_pair's_order": {"agree": 9, "disagree": 0, "too_close_to_tell": 1}, "mean_difference": -0.02, "mean_absolute_difference_as_percent_of_the_mean_size": 11.5, "mean_absolute_difference_in_changes_between_members_as_percent_of_their_mean_size": 8.9}, "HSE06 against r²SCAN+rVV10": {"on_each_member's_sign": {"agree": 4, "disagree": 0, "too_close_to_tell": 1}, "on_each_pair's_order": {"agree": 9, "disagree": 0, "too_close_to_tell": 1}, "mean_difference": 0.04, "mean_absolute_difference_as_percent_of_the_mean_size": 23.0, "mean_absolute_difference_in_changes_between_members_as_percent_of_their_mean_size": 11.6}}}, {"quantity": "the energy to take off NH₃(g), in eV", "methods_and_checks": ["r²SCAN+rVV10. Each value is one local removal from the lowest structure that a search found, with ligands from within 5 Å. What stays behind was only relaxed, so a value is an upper bound, and can jump by several eV between members with the atom that was within reach and how well its hole heals. All the methods share those structures, so their agreement doesn't make such a jump a trend in etching. None has been checked against a measurement. RPBE, rev-vdW-DF2 and HSE06 are single points on the r²SCAN+rVV10 structures and lattice, and of those only rev-vdW-DF2 has dispersion. The cell keeps the untreated lattice, so a modified layer can be strained. Energies have no zero-point, thermal or spin–orbit terms, and none is a barrier."], "members": [{"member": "0.8 per nm², or 1/6 for each (1×1) cell of the unreconstructed face", "note": "Bonds cut: none. It had 3 of its 3 ligands already.", "r²SCAN+rVV10": 0.43, "RPBE": 0.11, "rev-vdW-DF2": 0.43, "HSE06": 0.25}, {"member": "1.5 per nm², or 1/3 for each (1×1) cell of the unreconstructed face", "note": "Bonds cut: none. It had 3 of its 3 ligands already.", "r²SCAN+rVV10": 0.49, "RPBE": 0.12, "rev-vdW-DF2": 0.49, "HSE06": 0.28}, {"member": "3.0 per nm², or 2/3 for each (1×1) cell of the unreconstructed face", "note": "Bonds cut: none. It had 3 of its 3 ligands already.", "r²SCAN+rVV10": 0.5, "RPBE": 0.02, "rev-vdW-DF2": 0.45, "HSE06": 0.24}, {"member": "4.5 per nm², or 1 for each (1×1) cell of the unreconstructed face", "note": "Bonds cut: none. It had 3 of its 3 ligands already.", "r²SCAN+rVV10": 0.52, "RPBE": 0.13, "rev-vdW-DF2": 0.48, "HSE06": 0.32}, {"member": "6.0 per nm², or 4/3 for each (1×1) cell of the unreconstructed face", "note": "Bonds cut: none. It had 3 of its 3 ligands already.", "r²SCAN+rVV10": 0.52, "RPBE": 0.35, "rev-vdW-DF2": 0.51, "HSE06": 0.45}], "agreement": {"margin": 0.03, "all methods": {"on_each_member's_sign": {"agree": 4, "disagree": 0, "too_close_to_tell": 1}, "on_each_pair's_order": {"agree": 1, "disagree": 1, "too_close_to_tell": 8}}, "RPBE against r²SCAN+rVV10": {"on_each_member's_sign": {"agree": 4, "disagree": 0, "too_close_to_tell": 1}, "on_each_pair's_order": {"agree": 1, "disagree": 1, "too_close_to_tell": 8}, "mean_difference": -0.346, "mean_absolute_difference_as_percent_of_the_mean_size": 70.3, "mean_absolute_difference_in_changes_between_members_as_percent_of_their_mean_size": 328.6}, "rev-vdW-DF2 against r²SCAN+rVV10": {"on_each_member's_sign": {"agree": 5, "disagree": 0}, "on_each_pair's_order": {"agree": 3, "disagree": 0, "too_close_to_tell": 7}, "mean_difference": -0.02, "mean_absolute_difference_as_percent_of_the_mean_size": 4.1, "mean_absolute_difference_in_changes_between_members_as_percent_of_their_mean_size": 66.7}, "HSE06 against r²SCAN+rVV10": {"on_each_member's_sign": {"agree": 5, "disagree": 0}, "on_each_pair's_order": {"agree": 2, "disagree": 0, "too_close_to_tell": 8}, "mean_difference": -0.184, "mean_absolute_difference_as_percent_of_the_mean_size": 37.4, "mean_absolute_difference_in_changes_between_members_as_percent_of_their_mean_size": 195.2}}}]}